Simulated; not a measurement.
{"series": "Ga at the grain boundaries of Ag (fcc)", "what_changes": "the boundary", "about": "These values are gathered from the members' own records, and the series may have further members that aren't given here. A pair of members is compared in the methods that have both. The methods disagree on it if two put it in opposite orders, each by more than any stated margin, and it's otherwise too close to tell if one is within that margin. Signs are counted likewise. A percentage is null where the mean size is within the margin. Agreement between methods doesn't show that they're right.", "quantities": [{"quantity": "segregation energy, in eV: the guest's lowest form at the boundary less its lowest in the bulk, so negative where it's bound", "methods_and_checks": ["r²SCAN relaxations, from a learned potential's search, with the other methods as single points on those structures, scaled to their own lattices. They're at 0 K, with one guest in a small periodic cell. In our tests on 14 cases in metals, twice the area moved the lowest segregation energy by 0.04 eV on average (6% of the mean size, and at most 0.20 eV), and the change in the work of separation by 0.05 eV on average (5% of the mean size, and at most 0.39 eV). Harder searches on other potentials found a form over 0.05 eV lower, in the bulk or at the boundary, in none of 40 random cases, and on the faces in 1 of 40. This sort missed its lab check, of segregation energies in metals. Differences between guests' enthalpies in one metal were off by 0.43 eV, or 139% of their measured size. The median of three of our higher-energy boundaries stood for a polycrystal. Ours is the lowest site's energy at 0 K, while a measurement is made hot, and averages over many sites."], "members": [{"member": "Σ9 (221)[1-10] symmetric tilt boundary", "r²SCAN": -0.2, "PBEsol": -0.25, "RPBE": -0.15}, {"member": "Σ5 (310)[001] symmetric tilt boundary", "r²SCAN": -0.27, "PBEsol": -0.32, "RPBE": -0.22}, {"member": "Σ5 (210)[001] symmetric tilt boundary", "r²SCAN": -0.31, "PBEsol": -0.38, "RPBE": -0.26}], "agreement": {"margin": 0.05, "all methods": {"on_each_member's_sign": {"agree": 3, "disagree": 0}, "on_each_pair's_order": {"agree": 2, "disagree": 0, "too_close_to_tell": 1}}, "PBEsol against r²SCAN": {"on_each_member's_sign": {"agree": 3, "disagree": 0}, "on_each_pair's_order": {"agree": 2, "disagree": 0, "too_close_to_tell": 1}, "mean_difference": -0.0567, "mean_absolute_difference_as_percent_of_the_mean_size": 21.8, "mean_absolute_difference_in_changes_between_members_as_percent_of_their_mean_size": 18.2}, "RPBE against r²SCAN": {"on_each_member's_sign": {"agree": 3, "disagree": 0}, "on_each_pair's_order": {"agree": 2, "disagree": 0, "too_close_to_tell": 1}, "mean_difference": 0.05, "mean_absolute_difference_as_percent_of_the_mean_size": 19.2, "mean_absolute_difference_in_changes_between_members_as_percent_of_their_mean_size": 0.0}}}, {"quantity": "change in the ideal work of separation, in eV for each guest, when the boundary is parted into two free faces, with the guest in its lowest form on or just under either face", "methods_and_checks": ["r²SCAN relaxations, from a learned potential's search, with the other methods as single points on those structures, scaled to their own lattices. They're at 0 K, with one guest in a small periodic cell. In our tests on 14 cases in metals, twice the area moved the lowest segregation energy by 0.04 eV on average (6% of the mean size, and at most 0.20 eV), and the change in the work of separation by 0.05 eV on average (5% of the mean size, and at most 0.39 eV). Harder searches on other potentials found a form over 0.05 eV lower, in the bulk or at the boundary, in none of 40 random cases, and on the faces in 1 of 40. This sort passed its lab check, of the sign of a guest's effect on cohesion in metals. Most of those measurements are loose, and the size of the change is unchecked."], "members": [{"member": "Σ9 (221)[1-10] symmetric tilt boundary", "r²SCAN": 0.02, "PBEsol": 0.05, "RPBE": 0.09}, {"member": "Σ5 (310)[001] symmetric tilt boundary", "r²SCAN": 0.0, "PBEsol": 0.07, "RPBE": 0.1}, {"member": "Σ5 (210)[001] symmetric tilt boundary", "r²SCAN": 0.02, "PBEsol": 0.09, "RPBE": 0.11}], "agreement": {"margin": 0.05, "all methods": {"on_each_member's_sign": {"agree": 0, "disagree": 0, "too_close_to_tell": 3}, "on_each_pair's_order": {"agree": 0, "disagree": 0, "too_close_to_tell": 3}}, "PBEsol against r²SCAN": {"on_each_member's_sign": {"agree": 0, "disagree": 0, "too_close_to_tell": 3}, "on_each_pair's_order": {"agree": 0, "disagree": 0, "too_close_to_tell": 3}, "mean_difference": 0.0567, "mean_absolute_difference_as_percent_of_the_mean_size": null, "mean_absolute_difference_in_changes_between_members_as_percent_of_their_mean_size": null}, "RPBE against r²SCAN": {"on_each_member's_sign": {"agree": 0, "disagree": 0, "too_close_to_tell": 3}, "on_each_pair's_order": {"agree": 0, "disagree": 0, "too_close_to_tell": 3}, "mean_difference": 0.0867, "mean_absolute_difference_as_percent_of_the_mean_size": null, "mean_absolute_difference_in_changes_between_members_as_percent_of_their_mean_size": null}}}]}